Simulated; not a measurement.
{"formula": "LuOAt", "space_group": "P4/nmm", "property": "orbital make-up of the electronic states", "method": {"name": "r²SCAN+rVV10, with Löwdin's projections of the states", "program": "our DFT code", "known_error": "In our tests on 61 crystals, our DFT code and VASP agreed within 0.05 eV on a centre and 1 point on a share nine times in ten, but another choice of orbitals often changes a share by 10 to 60% of itself, and typically moves a centre by 0.1 eV, or by 0.3 for an early metal's d and 0.7 for a metal's p."}, "notes": ["Our DFT code projects the states on free atoms' orbitals, made orthogonal by Löwdin's method, and our own script averages over energy, so counts and shares are approximate.", "A shell's centre is the mean energy of the middle 80% of its filled states, over all its element's atoms, and its marks are the means around their 10% and 90% points. Its count includes its share of the bonds, so a formally empty shell has one too.", "What a shell has below the lowest energy that is counted, as in the 2s bands of N, O and F, is left out, so its count can be short.", "Energies are from the valence-band top, and states are counted down to −12 eV. A shell may have gaps between its marks, so its centre is a mean and needn't be a level. Weight in a distant band can pull a mark far out, and the centre too.", "The shares of the highest filled and the lowest empty state are means over any states that are degenerate with them. Those within 0.3 eV can differ, since a flatter band nearby can outweigh that state.", "The d shell of Lu is wide enough to take in part of the neighbours' states, so its weight in the filled states can be too high.", "r²SCAN puts Lu's filled 4f levels too high, so their centre is too shallow.", "These states are calculated without spin–orbit coupling, which would split At 6p and Lu 4f.", "The remaining notes are on the crystal's structure and ground state.", "Nearly all the compounds of At from which the hull is built are copies of like elements' compounds, so a missing competing phase is likelier than usual.", "Spin–orbit coupling, left out unless a result names it, is strong in At. In our r²SCAN tests it raised four astatides' formation energies by 0.2 eV per At atom, lowered KAtF₄'s by as much, and narrowed the astatides' gaps by up to 0.9 eV.", "The gap in r²SCAN+rVV10 is typically 20 to 30% too narrow, by our tests.", "With spin–orbit coupling a gap in r²SCAN+rVV10 is usually too narrow, so it needn't be nearer the real one than the gap without."], "caution": "Some of these results are doubtful; see the notes after them.", "values": {"filled_shells": {"Lu 5d": {"electrons_per_atom": 1.3, "centre_eV": -3.81, "lower_mark_eV": -5.4, "upper_mark_eV": -1.4}, "Lu 4f": {"electrons_per_atom": 14.0, "centre_eV": -3.97, "lower_mark_eV": -4.4, "upper_mark_eV": -3.6}, "O 2p": {"electrons_per_atom": 4.9, "centre_eV": -4.01, "lower_mark_eV": -5.4, "upper_mark_eV": -2.2}, "At 6p": {"electrons_per_atom": 5.3, "centre_eV": -1.98, "lower_mark_eV": -3.7, "upper_mark_eV": -0.6}}, "shares_within_0.3_eV_of_the_valence_band_top_percent": {"At 6p": 89, "Lu 5d": 6, "O 2p": 3, "the rest": 1}, "shares_within_0.3_eV_of_the_conduction_band_bottom_percent": {"Lu 5d": 55, "O 2p": 3, "At 6p": 1, "the rest": 41}, "shares_of_the_highest_filled_state_percent": {"At 6p": 90, "Lu 5d": 5, "O 2p": 3, "the rest": 1}, "shares_of_the_lowest_empty_state_percent": {"Lu 5d": 52, "O 2p": 6, "the rest": 41}}, "structure": {"origin_choice": 2, "cell": {"a": 3.887, "c": 9.427}, "sites": [["Lu", "2c", 0.25, 0.25, 0.1103], ["O", "2a", 0.75, 0.25, 0], ["At", "2c", 0.25, 0.25, 0.6788]], "relaxed_in": "r²SCAN+rVV10", "starting_structure": "a guess, made by putting other elements into another crystal's structure, with its cell estimated from like compounds, by learned potentials and a fit to DFT's volumes"}, "ground_state": {"method": "r²SCAN+rVV10", "program": "our DFT code", "energy_above_hull_meV_per_atom": 0, "magnetic_order": "none"}, "notes_on_the_results": {"notes": ["The rest of the states lies in shells that aren't named, such as most elements' outer s, or in no orbital, as between the atoms. At the conduction-band bottom it is so large that the named shells are a poor description. Most metals' empty p shells aren't projected on, so their neighbours' counts and shares take in part of that weight."]}, "run_times": {"this_property": ["Our DFT code, r²SCAN+rVV10 single point with density of states (6 atoms, 147 k-points, 1,176-point k-mesh for the density of states): 6 s on 16 vCPUs (AMD EPYC)."]}}